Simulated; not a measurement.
{"material": "P6/mmm SrAg₅(0001) on Fm-3m Mg₂Sn(111)", "family": "metals on semiconductors and insulators", "design": {"substrate": "Mg2Sn", "film": "SrAg5", "fit": 1}, "method": "One abrupt interface between two stoichiometric slabs in vacuum, at 0 K, with the film strained to the substrate. Indices are on the axes of each space group's standard setting. Each crystal was relaxed beforehand in r²SCAN+rVV10 in VASP. The learned potential PET-MAD ranked its faces and endings, and with D3 chose the arrangement, and but for magnetic metals and some other magnets set the film's thinning and inner displacements and each slab's far face, which DFT holds as they are. r²SCAN+rVV10 in our DFT code (PAW, 480 eV, dipole correction) relaxed up to 6 Å on each side of the interface, and the same atoms of each slab alone, for up to three pairs of endings. The values are those of the pair with the highest work of separation less the cost of its two cuts, which is the potential's less what the bare slabs gain in DFT. Band edges are those of the unstrained bulk crystals in HSE06, plus any spin–orbit shift from r²SCAN in VASP, lined up by the atoms' potentials in each slab's middle, and followed to the interface along any field there.", "check_against_measurements": {"summary": "The barriers were compared with published measurements on 249 pairs, whatever face was measured and with a pair's two barriers related by its measured gap, and were 0.45 eV off for electrons and 0.53 for holes (root mean square), with the largest misses on wide gaps. Their differences between two substrates under one metal beat predicting none, though for electrons only narrowly without the gaps of over 5 eV, but those between two metals on one substrate didn't: they were 0.44 eV off against 0.38, though 70% of those measured at 0.2 eV or more had the right sign. The works were compared with those of 62 pairs, mostly from liquid drops on ceramics or glass and then raised by 28% (the median by which the solid metals' calculated surface energies exceed their liquids' measured surface tensions), and were 0.76 J/m² too high on average, most of all on nitrides, SiC and diamond, and their differences were worse than predicting none (1.04 against 0.54 J/m²). The dipole is unchecked. Where two metals' barriers were calculated to differ by 0.65 eV or more, the measured difference was typically a third of that, so a ranking of metals is the calculation's, and may not hold in real contacts. The 25 electron barriers that were calculated at 0.6 eV or less, with 1.5 eV or more for holes, were 0.5 eV too low on average. About a fifth of the library was added after this comparison: most of its magnets, ordered alloys and semimetals, every crystal of over 24 atoms, and those with Pr, Nd or a noble gas. Eleven electron barriers with those metals, seven of them Cr's, were then 0.77 eV off, or 0.43 without Cr on BN, which was 2.2 eV too low. Three more were stopped unfinished.", "properties": {"electron barrier": {"bar": "missed, with an error in a change of substrate of 0.63 eV, against a bar of 0.40 and 1.31 for predicting no change", "least_change_taken_as_resolved": "0.65 eV"}, "hole barrier": {"bar": "missed, with an error in a change of substrate of 0.80 eV, against a bar of 0.40 and 1.71 for predicting no change", "least_change_taken_as_resolved": "0.8 eV"}}, "failed": {"a barrier's change between two metals on one substrate": "an error of 0.44 eV, against a bar of 0.40 and 0.38 for predicting no change", "work of separation": "an error in a change of 1.04 J/m², against a bar of 0.45 and 0.54 for predicting no change"}}, "known_limit": "Against measurements of liquid metals on crystals with a gap, this method's works of separation did worse than predicting no change. They are those of ideal, clean faces, and can be many times the measured ones, above all on diamond, SiC and nitrides. Our DFT code often warns that a k-mesh, which is shifted off Γ, lacks the crystal's symmetry. For 107 bulk crystals with that warning, the HSE06 gaps were within 0.1 eV of VASP's. Its effect on the slabs is untested.", "warnings": ["Nothing tests how far the two crystals would react in time, or whether this interface could be grown. Other faces, endings or oxygen contents can give very different values."], "caution": "Some of these results are doubtful; see the notes after them.", "substrate": {"formula": "Mg2Sn", "space_group": "Fm-3m", "lattice_lengths_A": [6.737, 6.737, 6.737], "face": "(111)", "cells_in_the_ending": 1, "outer_planes_before_relaxing": "Mg, Sn at 1.0 Å, Mg at 1.9 Å", "on_the_relaxed_bare_face": "each element's outermost atom lies at a depth of 0.0 Å for Mg and 0.6 Å for Sn", "hse06_gap_eV": 0.04, "r2scan_rvv10_gap_without_spin_orbit_coupling_eV": 0.2, "spin_orbit_coupling_included": true, "bare_ionisation_energy_eV": 3.21, "bare_electron_affinity_eV": 3.17}, "film": {"formula": "SrAg5", "space_group": "P6/mmm", "lattice_lengths_A": [5.697, 5.697, 4.548], "face": "(0001)", "cells_in_the_ending": 1, "outer_planes_before_relaxing": "Ag₃, SrAg₂ at 2.3 Å", "on_the_relaxed_bare_face": "each element's outermost atom lies at a depth of 0.0 Å for Ag and 2.1 Å for Sr", "note": "The lattice lengths are the unstrained crystal's, and the bare levels the strained film's.", "bare_work_function_eV": 4.27}, "fit": "3 cells of SrAg₅(0001) on 4 of Mg₂Sn(111), with [01-10] along [10-1], in 78.6 Å² and 126 atoms; the film is strained by −3.4% and −3.4% in the plane and +3.0% along its normal", "values": {"electron_barrier_eV": 0.01, "hole_barrier_eV": 0.03, "work_of_separation_J_per_m2": 1.24, "shortest_distance_across_A": 2.64, "interface_dipole_eV": 1.09}, "standard_errors": {"work_of_separation_J_per_m2": 0.04, "interface_dipole_eV": 0.25, "shortest_distance_across_A": 0.08}, "definitions": {"electron_barrier_eV": "The substrate's conduction edge less the Fermi level.", "hole_barrier_eV": "The Fermi level less the substrate's valence edge.", "work_of_separation_J_per_m2": "The energy to part the interface into two relaxed slabs, with the film still strained.", "shortest_distance_across_A": "The shortest distance between an atom of the substrate and one of the film.", "interface_dipole_eV": "How far joining raises the film's levels against the substrate's, from where a common vacuum level puts them.", "standard_errors": "Rough allowances for tied endings, a field in a slab, charge in r²SCAN's bands or a semimetal's gap on the k-mesh. They aren't statistical, and leave out the method's own error."}, "search": ["the learned potential PET-MAD, with D3's dispersion, relaxed 32 placings of 2 pairs of endings, and has a work of separation of 1.29 J/m² for this one", "Mg₂Sn ends, before relaxing and in one cell of its face, in Mg, Sn at 1.0 Å, Mg at 1.9 Å", "SrAg₅ ends, before relaxing and in one cell of its face, in Ag₃, SrAg₂ at 2.3 Å"], "other_endings": ["in the same DFT with SrAg₅ ending in SrAg₂, Ag₃ at 2.3 Å, which ranks 0.08 J/m² behind: electron barrier 0.00 eV, hole barrier 0.04 eV, dipole +0.59 eV and work of separation 1.16 J/m², with a bare work function of 3.76 eV for SrAg₅ and Ag–Mg nearest across (its joined cell's furthest atom, of Sr, moved 1.49 Å; less sure, for a negative barrier, a rearranged joined cell and a slab that may have changed form)", "another pair of endings ties with the first, in this ranking or in the potential's alone, so its values could have come first"], "bonding": "shortest distance across 2.64 Å (Ag–Mg, the film's atom first); contacts within 1.17 times their covalent radii and 0.7 Å of both atoms' shortest: Ag–Mg 15.3 per nm² at 2.64–3.21 Å, Ag–Sn 7.6 per nm² at 3.00–3.16 Å", "structure": {"cell_A": [[9.528, 0.0, 0.0], [-4.764, 8.252, 0.0], [0.0, 0.0, 48.0]], "symbols": "Mg Sn Mg Mg Sn Mg Mg Sn Mg Mg Sn Mg Mg Sn Mg Mg Sn Mg Mg Sn Mg Mg Sn Mg Mg Sn Mg Mg Sn Mg Mg Sn Mg Mg Sn Mg Mg Sn Mg Mg Sn Mg Mg Sn Mg Mg Sn Mg Mg Sn Mg Mg Sn Mg Mg Sn Mg Mg Sn Mg Mg Sn Mg Mg Sn Mg Mg Sn Mg Mg Sn Mg Sr Ag Ag Ag Ag Ag Sr Ag Ag Ag Ag Ag Sr Ag Ag Ag Ag Ag Sr Ag Ag Ag Ag Ag Sr Ag Ag Ag Ag Ag Sr Ag Ag Ag Ag Ag Sr Ag Ag Ag Ag Ag Sr Ag Ag Ag Ag Ag Sr Ag Ag Ag Ag Ag", "substrate_atoms": 72, "positions_from_the_learned_potential_A": [[-4.76, 8.25, 6.59], [2.38, 1.37, 7.24], [0.0, 2.75, 8.33], [2.39, 1.37, 10.22], [0.0, 2.75, 11.22], [0.0, 0.0, 12.19], [0.0, 2.75, 14.14], [0.0, 0.0, 15.11], [2.38, 1.38, 16.08], [0.0, 0.0, 18.03], [2.38, 1.38, 19.0], [0.0, 2.75, 19.97], [2.38, 1.38, 21.92], [-0.0, 2.75, 22.89], [4.76, 8.23, 23.91], [-0.01, 2.7, 25.82], [4.77, 8.09, 26.9], [2.37, 1.35, 27.39], [-2.38, 4.13, 6.59], [-0.0, 5.5, 7.24], [-2.38, 6.87, 8.33], [0.0, 5.5, 10.22], [-2.38, 6.88, 11.22], [-2.38, 4.13, 12.19], [-2.38, 6.88, 14.14], [-2.38, 4.13, 15.11], [0.0, 5.5, 16.08], [-2.38, 4.13, 18.03], [0.0, 5.5, 19.0], [-2.38, 6.88, 19.97], [0.0, 5.5, 21.92], [-2.38, 6.88, 22.89], [-2.37, 4.13, 23.87], [-2.38, 6.83, 25.78], [-2.29, 4.14, 26.88], [-0.04, 5.95, 27.96], [0.0, 8.25, 6.59], [7.15, 1.37, 7.24], [4.77, 2.75, 8.33], [7.15, 1.37, 10.22], [4.76, 2.75, 11.22], [4.76, -0.0, 12.19], [4.76, 2.75, 14.14], [4.76, -0.0, 15.11], [7.15, 1.38, 16.08], [4.76, -0.0, 18.03], [7.15, 1.38, 19.0], [4.76, 2.75, 19.97], [7.15, 1.38, 21.92], [4.76, 2.75, 22.89], [4.76, 0.01, 23.76], [4.77, 2.86, 25.75], [4.77, 0.09, 26.6], [7.18, 1.34, 27.44], [2.38, 4.13, 6.59], [4.76, 5.5, 7.24], [2.38, 6.87, 8.33], [4.77, 5.5, 10.22], [2.38, 6.88, 11.22], [2.38, 4.13, 12.19], [2.38, 6.88, 14.14], [2.38, 4.13, 15.11], [4.76, 5.5, 16.08], [2.38, 4.13, 18.03], [4.76, 5.5, 19.0], [2.38, 6.88, 19.97], [4.76, 5.5, 21.92], [2.38, 6.88, 22.89], [2.37, 4.13, 23.87], [2.39, 6.83, 25.79], [2.27, 4.15, 26.87], [4.74, 5.08, 27.94], [-0.11, 6.86, 41.15], [-1.7, 4.12, 41.4], [-3.29, 6.86, 41.41], [-0.11, 4.11, 39.02], [7.04, 2.73, 39.02], [-2.49, 5.48, 39.02], [-0.11, 6.86, 36.67], [-1.7, 4.11, 36.67], [-3.28, 6.86, 36.67], [-0.11, 4.11, 34.34], [7.03, 2.73, 34.34], [-2.49, 5.49, 34.35], [-0.1, 6.83, 31.91], [-1.74, 4.11, 32.03], [-3.27, 6.84, 32.0], [-0.11, 4.01, 29.77], [6.94, 2.79, 29.71], [-2.46, 5.51, 29.57], [-0.11, 1.36, 41.15], [3.06, 6.87, 41.4], [6.24, 1.36, 41.41], [4.66, 6.86, 39.02], [2.27, 5.48, 39.02], [2.27, 8.23, 39.02], [-0.11, 1.36, 36.67], [3.07, 6.86, 36.67], [6.24, 1.36, 36.67], [4.66, 6.87, 34.33], [2.27, 5.49, 34.35], [2.27, 8.24, 34.31], [-0.1, 1.36, 32.05], [3.07, 6.83, 32.0], [6.17, 1.4, 31.98], [4.65, 7.03, 29.68], [2.28, 5.49, 29.57], [2.23, 8.22, 29.76], [4.65, 4.11, 41.15], [3.06, 1.36, 41.4], [1.47, 4.11, 41.41], [4.66, 1.36, 39.02], [-2.49, 8.23, 39.02], [2.27, 2.73, 39.02], [4.66, 4.11, 36.67], [3.07, 1.36, 36.67], [1.48, 4.11, 36.67], [4.66, 1.36, 34.34], [-2.48, 8.23, 34.31], [2.28, 2.73, 34.34], [4.67, 4.14, 31.94], [3.15, 1.39, 31.98], [1.53, 4.11, 32.02], [4.66, 1.28, 29.34], [-2.48, 8.24, 29.74], [2.36, 2.78, 29.7]], "relaxed_positions_A": [[-4.76, 8.25, 6.59], [2.38, 1.37, 7.24], [0.0, 2.75, 8.33], [2.39, 1.37, 10.22], [0.0, 2.75, 11.22], [0.0, 0.0, 12.19], [0.0, 2.75, 14.14], [0.0, 0.0, 15.11], [2.38, 1.38, 16.08], [0.0, 0.0, 18.03], [2.38, 1.38, 19.0], [0.0, 2.75, 19.97], [2.38, 1.38, 21.92], [0.0, 2.75, 22.89], [4.77, 8.23, 23.91], [-0.02, 2.71, 25.83], [4.77, 8.09, 26.91], [2.36, 1.34, 27.41], [-2.38, 4.13, 6.59], [-0.0, 5.5, 7.24], [-2.38, 6.87, 8.33], [0.0, 5.5, 10.22], [-2.38, 6.88, 11.22], [-2.38, 4.13, 12.19], [-2.38, 6.88, 14.14], [-2.38, 4.13, 15.11], [0.0, 5.5, 16.08], [-2.38, 4.13, 18.03], [0.0, 5.5, 19.0], [-2.38, 6.88, 19.97], [0.0, 5.5, 21.92], [-2.38, 6.88, 22.89], [-2.37, 4.13, 23.88], [-2.37, 6.83, 25.8], [-2.29, 4.15, 26.92], [-0.04, 5.88, 27.92], [0.0, 8.25, 6.59], [7.15, 1.37, 7.24], [4.77, 2.75, 8.33], [7.15, 1.37, 10.22], [4.76, 2.75, 11.22], [4.76, 0.0, 12.19], [4.76, 2.75, 14.14], [4.76, 0.0, 15.11], [7.15, 1.38, 16.08], [4.76, 0.0, 18.03], [7.15, 1.38, 19.0], [4.76, 2.75, 19.97], [7.15, 1.38, 21.92], [4.76, 2.75, 22.89], [4.77, 0.01, 23.78], [4.76, 2.86, 25.78], [4.78, 0.11, 26.65], [7.19, 1.35, 27.45], [2.38, 4.13, 6.59], [4.76, 5.5, 7.24], [2.38, 6.87, 8.33], [4.77, 5.5, 10.22], [2.38, 6.88, 11.22], [2.38, 4.13, 12.19], [2.38, 6.88, 14.14], [2.38, 4.13, 15.11], [4.76, 5.5, 16.08], [2.38, 4.13, 18.03], [4.76, 5.5, 19.0], [2.38, 6.88, 19.97], [4.76, 5.5, 21.92], [2.38, 6.88, 22.89], [2.36, 4.13, 23.89], [2.38, 6.83, 25.81], [2.25, 4.14, 26.91], [4.73, 5.21, 27.81], [-0.11, 6.86, 41.22], [-1.7, 4.11, 41.48], [-3.29, 6.86, 41.48], [-0.11, 4.11, 39.1], [7.04, 2.73, 39.09], [-2.49, 5.48, 39.09], [-0.11, 6.86, 36.75], [-1.7, 4.11, 36.75], [-3.29, 6.86, 36.75], [-0.11, 4.1, 34.4], [7.04, 2.72, 34.4], [-2.49, 5.49, 34.42], [-0.1, 6.81, 31.88], [-1.76, 4.12, 32.1], [-3.28, 6.83, 32.06], [-0.1, 4.04, 29.87], [6.98, 2.77, 29.75], [-2.47, 5.49, 29.63], [-0.11, 1.36, 41.22], [3.06, 6.86, 41.48], [6.24, 1.36, 41.48], [4.66, 6.86, 39.1], [2.27, 5.48, 39.09], [2.27, 8.23, 39.09], [-0.11, 1.36, 36.75], [3.07, 6.86, 36.75], [6.24, 1.36, 36.75], [4.66, 6.86, 34.4], [2.27, 5.48, 34.41], [2.27, 8.23, 34.37], [-0.11, 1.37, 31.99], [3.08, 6.83, 32.06], [6.14, 1.38, 32.03], [4.66, 6.99, 29.76], [2.3, 5.47, 29.63], [2.26, 8.22, 29.81], [4.65, 4.11, 41.22], [3.06, 1.36, 41.48], [1.47, 4.11, 41.48], [4.66, 1.36, 39.1], [-2.49, 8.23, 39.09], [2.27, 2.73, 39.09], [4.65, 4.11, 36.75], [3.07, 1.36, 36.75], [1.48, 4.11, 36.75], [4.65, 1.36, 34.41], [-2.49, 8.24, 34.37], [2.27, 2.72, 34.41], [4.66, 4.14, 31.88], [3.16, 1.39, 32.03], [1.55, 4.1, 32.09], [4.67, 1.25, 29.43], [-2.48, 8.23, 29.8], [2.34, 2.76, 29.74]], "largest_force_eV_per_A": 0.015}, "notes_on_the_results": {"warnings": ["r²SCAN all but closes Mg₂Sn's gap, so its edges are less sure."]}, "run_times": ["structure search with the learned potential PET-MAD and D3 (126 atoms): 149 s on 16 vCPUs (AMD EPYC).", "r²SCAN+rVV10 potentials and edges of a bulk crystal in our DFT code (3 atoms): 4 s on 16 vCPUs (AMD EPYC).", "HSE06 band edges of a bulk crystal in our DFT code (3 atoms): 6 s on 16 vCPUs (AMD EPYC).", "r²SCAN+rVV10 relaxation of a slab in our DFT code, 5 runs (54 to 126 atoms): 43 to 330 s each on 16 vCPUs (AMD EPYC, Intel Xeon).", "r²SCAN+rVV10 single point of a slab in our DFT code, 5 runs (54 to 126 atoms): 54 to 548 s each on 16 vCPUs (AMD EPYC, Intel Xeon)."]}